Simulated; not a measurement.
{"formula": "Pd(SeO3)2", "space_group": "P2_1/c", "property": "Bader charges", "method": {"name": "r²SCAN, with Bader's analysis of the density", "program": "our DFT code", "known_error": "In our tests on over 100 crystals, our DFT code's and VASP's mean charges of an element differed by 0.01 e in the median, and by about 0.3 e at most, in perchlorates, where our DFT code's match a calculation with all the electrons."}, "notes": ["A Bader charge is not an oxidation state: in a salt it's usually smaller, and in an alloy it also counts how the atoms share the space.", "Our own script averages the atoms' charges, and gives any maximum of the density on a bond between two like atoms of a non-metal or metalloid to those atoms.", "The remaining notes are on the crystal's structure and ground state.", "In our tests on compounds of Rh, Ir, Pd, Pt or Au with oxygen or a halogen, the gap in r²SCAN was typically 30 to 50% narrower than HSE06's, which may itself be too wide."], "structure": {"cell": {"a": 5.167, "b": 6.817, "c": 8.926, "beta": 124.27}, "sites": [["Pd", "2a", 0, 0, 0], ["Se", "4e", 0.3226, 0.1797, 0.8078], ["O", "4e", 0.1991, 0.0801, 0.2573], ["O", "4e", 0.2847, 0.7319, 0.5816], ["O", "4e", 0.3181, 0.166, 1.0007]], "relaxed_in": "r²SCAN", "starting_structure": "a guess, made by putting other elements into another crystal's structure, and relaxing or resizing it with learned potentials"}, "values": {"mean_charges_e": {"Pd": 1.56, "Se": 2.09, "O": -0.96}, "mean_basin_volumes_Å3": {"Pd": 10.8, "Se": 15.3, "O": 14.6}}, "ground_state": {"method": "r²SCAN", "program": "our DFT code", "energy_above_hull_meV_per_atom": 0, "magnetic_order": "none"}, "run_times": {"this_property": ["Our DFT code, r²SCAN single point with Bader charges (18 atoms, 144 k-points): 12 s on 16 vCPUs (AMD EPYC)."]}}